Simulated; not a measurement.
{"material": "Fm-3m InTe(110) on R-3m Sr₂NI(10-14)", "family": "metals on semiconductors and insulators", "design": {"substrate": "Sr2NI", "film": "InTe", "fit": 1}, "method": "One abrupt interface between two stoichiometric slabs in vacuum, at 0 K, with the film strained to the substrate. Indices are on the axes of each space group's standard setting. Each crystal was relaxed beforehand in r²SCAN+rVV10 in VASP. The learned potential PET-MAD ranked its faces and endings, and with D3 chose the arrangement, and but for magnetic metals and some other magnets set the film's thinning and inner displacements and each slab's far face, which DFT holds as they are. r²SCAN+rVV10 in our DFT code (PAW, 480 eV, dipole correction) relaxed up to 6 Å on each side of the interface, and the same atoms of each slab alone, for up to three pairs of endings. The values are those of the pair with the highest work of separation less the cost of its two cuts, which is the potential's less what the bare slabs gain in DFT. Band edges are those of the unstrained bulk crystals in HSE06, plus any spin–orbit shift from r²SCAN in VASP, lined up by the atoms' potentials in each slab's middle, and followed to the interface along any field there.", "check_against_measurements": {"summary": "The barriers were compared with published measurements on 249 pairs, whatever face was measured and with a pair's two barriers related by its measured gap, and were 0.45 eV off for electrons and 0.53 for holes (root mean square), with the largest misses on wide gaps. Their differences between two substrates under one metal beat predicting none, though for electrons only narrowly without the gaps of over 5 eV, but those between two metals on one substrate didn't: they were 0.44 eV off against 0.38, though 70% of those measured at 0.2 eV or more had the right sign. The works were compared with those of 62 pairs, mostly from liquid drops on ceramics or glass and then raised by 28% (the median by which the solid metals' calculated surface energies exceed their liquids' measured surface tensions), and were 0.76 J/m² too high on average, most of all on nitrides, SiC and diamond, and their differences were worse than predicting none (1.04 against 0.54 J/m²). The dipole is unchecked. Where two metals' barriers were calculated to differ by 0.65 eV or more, the measured difference was typically a third of that, so a ranking of metals is the calculation's, and may not hold in real contacts. The 25 electron barriers that were calculated at 0.6 eV or less, with 1.5 eV or more for holes, were 0.5 eV too low on average. About a fifth of the library was added after this comparison: most of its magnets, ordered alloys and semimetals, every crystal of over 24 atoms, and those with Pr, Nd or a noble gas. Eleven electron barriers with those metals, seven of them Cr's, were then 0.77 eV off, or 0.43 without Cr on BN, which was 2.2 eV too low. Three more were stopped unfinished.", "properties": {"electron barrier": {"bar": "missed, with an error in a change of substrate of 0.63 eV, against a bar of 0.40 and 1.31 for predicting no change", "least_change_taken_as_resolved": "0.65 eV"}, "hole barrier": {"bar": "missed, with an error in a change of substrate of 0.80 eV, against a bar of 0.40 and 1.71 for predicting no change", "least_change_taken_as_resolved": "0.8 eV"}}, "failed": {"a barrier's change between two metals on one substrate": "an error of 0.44 eV, against a bar of 0.40 and 0.38 for predicting no change", "work of separation": "an error in a change of 1.04 J/m², against a bar of 0.45 and 0.54 for predicting no change"}}, "known_limit": "Against measurements of liquid metals on crystals with a gap, this method's works of separation did worse than predicting no change. They are those of ideal, clean faces, and can be many times the measured ones, above all on diamond, SiC and nitrides. Our DFT code often warns that a k-mesh, which is shifted off Γ, lacks the crystal's symmetry. For 107 bulk crystals with that warning, the HSE06 gaps were within 0.1 eV of VASP's. Its effect on the slabs is untested.", "warnings": ["Nothing tests how far the two crystals would react in time, or whether this interface could be grown. Other faces, endings or oxygen contents can give very different values."], "caution": "Some of these results are doubtful; see the notes after them.", "substrate": {"formula": "Sr2NI", "space_group": "R-3m", "lattice_lengths_A": [4.003, 4.003, 23.135], "face": "(10-14)", "cells_in_the_ending": 1, "outer_planes_before_relaxing": "Sr, NI at 0.3 Å, Sr at 0.6 Å, Sr at 3.0 Å", "on_the_relaxed_bare_face": "each element's outermost atom lies at a depth of 0.0 Å for I, 0.2 Å for Sr and 0.7 Å for N", "hse06_gap_eV": 2.8, "r2scan_rvv10_gap_without_spin_orbit_coupling_eV": 2.2, "spin_orbit_coupling_included": true, "bare_ionisation_energy_eV": 4.11, "bare_electron_affinity_eV": 1.31}, "film": {"formula": "InTe", "space_group": "Fm-3m", "lattice_lengths_A": [6.197, 6.197, 6.197], "face": "(110)", "cells_in_the_ending": 1, "outer_planes_before_relaxing": "InTe, InTe at 2.2 Å", "on_the_relaxed_bare_face": "each element's outermost atom lies at a depth of 0.0 Å for In and 0.1 Å for Te", "note": "The lattice lengths are the unstrained crystal's, and the bare levels the strained film's.", "bare_work_function_eV": 4.45}, "fit": "4 cells of InTe(110) on 3 of Sr₂NI(10-14), with [1-10] along [20-2-1], in 108.0 Å² and 132 atoms; the film is strained by +2.6% and −3.1% in the plane and −0.2% along its normal", "values": {"electron_barrier_eV": 2.0, "hole_barrier_eV": 0.8, "work_of_separation_J_per_m2": 0.64, "shortest_distance_across_A": 2.12, "interface_dipole_eV": 1.14}, "standard_errors": {}, "definitions": {"electron_barrier_eV": "The substrate's conduction edge less the Fermi level.", "hole_barrier_eV": "The Fermi level less the substrate's valence edge.", "work_of_separation_J_per_m2": "The energy to part the interface into two relaxed slabs, with the film still strained.", "shortest_distance_across_A": "The shortest distance between an atom of the substrate and one of the film.", "interface_dipole_eV": "How far joining raises the film's levels against the substrate's, from where a common vacuum level puts them."}, "search": ["the learned potential PET-MAD, with D3's dispersion, relaxed 32 placings, and has a work of separation of 0.64 J/m² for this one", "Sr₂NI ends, before relaxing and in one cell of its face, in Sr, NI at 0.3 Å, Sr at 0.6 Å, Sr at 3.0 Å", "InTe ends, before relaxing and in one cell of its face, in InTe, InTe at 2.2 Å"], "other_endings": [], "bonding": "shortest distance across 2.12 Å (In–N, the film's atom first); contacts within 1.17 times their covalent radii and 0.7 Å of both atoms' shortest: In–N 0.9 per nm² at 2.12 Å, Te–Sr 3.7 per nm² at 3.41–3.55 Å, In–Sr 1.9 per nm² at 3.48–3.52 Å", "structure": {"cell_A": [[0.0, 8.991, 0.0], [-12.008, 0.0, 0.0], [0.0, 0.0, 46.08]], "symbols": "Sr N I Sr Sr N I Sr Sr N I Sr Sr N I Sr Sr N I Sr Sr N I Sr Sr N I Sr Sr N I Sr Sr N I Sr Sr N I Sr Sr N I Sr Sr N I Sr Sr N I Sr Sr N I Sr Sr N I Sr Sr N I Sr Sr N I Sr Sr N I Sr Sr N I Sr Sr N I Sr Sr N I Sr In Te In Te In Te In Te In Te In Te In Te In Te In Te In Te In Te In Te In Te In Te In Te In Te In Te In Te In Te In Te In Te In Te In Te In Te", "substrate_atoms": 84, "positions_from_the_learned_potential_A": [[-6.0, 5.63, 6.93], [-4.01, 7.15, 7.4], [-4.01, 2.68, 6.76], [-6.01, 8.93, 7.46], [-8.01, 7.33, 9.86], [-6.01, 0.1, 10.1], [-6.0, 4.5, 10.05], [-4.0, 1.79, 10.35], [-6.0, 0.14, 12.73], [-4.0, 1.86, 13.05], [-4.0, 6.36, 13.05], [-6.0, 3.58, 13.36], [-8.01, 1.92, 15.71], [-6.0, 3.64, 16.02], [-6.0, 8.14, 16.02], [-4.0, 5.37, 16.34], [-6.0, 3.71, 18.68], [-4.0, 5.43, 19.0], [-4.0, 0.93, 19.0], [-6.0, 7.15, 19.31], [-8.0, 5.51, 21.74], [-6.03, 7.22, 21.95], [-6.03, 2.75, 22.02], [-4.01, 8.97, 22.16], [-5.86, 7.31, 24.69], [-8.02, 8.91, 24.95], [-8.01, 4.62, 25.22], [-5.78, 1.75, 25.24], [-2.0, 5.63, 6.93], [-0.0, 7.15, 7.4], [-0.0, 2.68, 6.76], [-2.0, 8.93, 7.46], [-4.01, 7.33, 9.86], [-2.0, 0.1, 10.1], [-2.0, 4.5, 10.05], [-12.01, 1.79, 10.35], [-2.0, 0.14, 12.73], [-0.0, 1.86, 13.05], [-0.0, 6.36, 13.05], [-2.0, 3.58, 13.36], [-4.0, 1.92, 15.71], [-2.0, 3.64, 16.02], [-2.0, 8.14, 16.02], [-0.0, 5.37, 16.34], [-2.0, 3.71, 18.68], [0.0, 5.43, 19.0], [-0.0, 0.93, 19.0], [-2.0, 7.15, 19.31], [-4.0, 5.52, 21.69], [-2.0, 7.2, 21.88], [-2.0, 2.78, 21.94], [-12.01, 8.97, 22.16], [-2.0, 7.41, 24.57], [-3.99, 0.18, 24.58], [-3.94, 4.66, 25.02], [-2.0, 1.67, 25.16], [-10.01, 5.63, 6.93], [-8.01, 7.15, 7.4], [-8.01, 2.68, 6.76], [-10.01, 8.93, 7.46], [-0.0, 7.33, 9.86], [-10.01, 0.1, 10.1], [-10.01, 4.5, 10.05], [-8.0, 1.79, 10.35], [-10.01, 0.14, 12.73], [-8.01, 1.86, 13.05], [-8.01, 6.36, 13.05], [-10.01, 3.58, 13.36], [-12.01, 1.92, 15.71], [-10.01, 3.64, 16.02], [-10.01, 8.14, 16.02], [-8.01, 5.37, 16.34], [-10.01, 3.71, 18.68], [-8.01, 5.43, 19.0], [-8.01, 0.93, 19.0], [-10.01, 7.15, 19.31], [-0.0, 5.51, 21.68], [-9.98, 7.22, 21.95], [-9.98, 2.74, 22.02], [-8.01, 8.9, 22.33], [-10.15, 7.3, 24.68], [-0.03, 0.18, 24.58], [-0.07, 4.66, 25.02], [-10.23, 1.75, 25.24], [-5.02, 5.09, 38.92], [-8.02, 5.09, 39.32], [-8.03, 2.85, 37.28], [-5.03, 2.85, 36.85], [-5.03, 5.09, 34.69], [-8.03, 5.09, 34.79], [-8.03, 2.9, 32.71], [-5.03, 2.87, 32.57], [-5.12, 5.33, 30.11], [-8.03, 5.0, 30.56], [-8.03, 2.36, 28.51], [-5.18, 2.9, 28.33], [-11.02, 5.09, 38.92], [-2.02, 5.09, 39.32], [-2.03, 2.85, 37.28], [-11.03, 2.85, 36.85], [-11.04, 5.09, 34.69], [-2.03, 5.09, 34.79], [-2.03, 2.86, 32.69], [-11.03, 2.87, 32.57], [-10.95, 5.33, 30.11], [-2.03, 5.25, 30.28], [-2.03, 2.9, 28.4], [-10.88, 2.89, 28.32], [-5.02, 0.6, 38.92], [-8.02, 0.59, 39.32], [-8.03, 7.34, 37.28], [-5.03, 7.34, 36.85], [-5.03, 0.59, 34.69], [-8.03, 0.59, 34.79], [-8.03, 7.22, 32.7], [-5.03, 7.35, 32.54], [-5.06, 0.62, 30.26], [-8.03, 0.63, 30.84], [-8.02, 8.82, 27.1], [-5.48, 7.55, 28.12], [-11.02, 0.6, 38.92], [-2.02, 0.59, 39.32], [-2.03, 7.34, 37.28], [-11.03, 7.34, 36.85], [-11.04, 0.59, 34.69], [-2.03, 0.59, 34.79], [-2.03, 7.34, 32.72], [-11.03, 7.35, 32.54], [-10.99, 0.62, 30.25], [-2.02, 0.58, 30.42], [-2.02, 7.54, 28.09], [-10.57, 7.54, 28.11]], "relaxed_positions_A": [[-6.0, 5.63, 6.93], [-4.01, 7.15, 7.4], [-4.01, 2.68, 6.76], [-6.01, 8.93, 7.46], [-8.01, 7.33, 9.86], [-6.01, 0.1, 10.1], [-6.0, 4.5, 10.05], [-4.0, 1.79, 10.35], [-6.0, 0.14, 12.73], [-4.0, 1.86, 13.05], [-4.0, 6.36, 13.05], [-6.0, 3.58, 13.36], [-8.01, 1.92, 15.71], [-6.0, 3.64, 16.02], [-6.0, 8.14, 16.02], [-4.0, 5.37, 16.34], [-6.0, 3.71, 18.68], [-4.0, 5.43, 19.0], [-4.0, 0.93, 19.0], [-6.0, 7.15, 19.31], [-8.01, 5.5, 21.71], [-6.04, 7.21, 21.97], [-6.03, 2.75, 22.05], [-4.01, 8.96, 22.14], [-5.87, 7.29, 24.63], [-8.01, 8.92, 24.95], [-8.01, 4.61, 25.32], [-5.78, 1.74, 25.23], [-2.0, 5.63, 6.93], [-0.0, 7.15, 7.4], [-0.0, 2.68, 6.76], [-2.0, 8.93, 7.46], [-4.01, 7.33, 9.86], [-2.0, 0.1, 10.1], [-2.0, 4.5, 10.05], [-12.01, 1.79, 10.35], [-2.0, 0.14, 12.73], [0.0, 1.86, 13.05], [0.0, 6.36, 13.05], [-2.0, 3.58, 13.36], [-4.0, 1.92, 15.71], [-2.0, 3.64, 16.02], [-2.0, 8.14, 16.02], [0.0, 5.37, 16.34], [-2.0, 3.71, 18.68], [0.0, 5.43, 19.0], [0.0, 0.93, 19.0], [-2.0, 7.15, 19.31], [-4.0, 5.5, 21.67], [-2.0, 7.19, 21.89], [-2.0, 2.77, 21.96], [-12.0, 8.96, 22.13], [-2.0, 7.38, 24.51], [-3.99, 0.16, 24.56], [-3.94, 4.65, 25.07], [-2.0, 1.65, 25.12], [-10.01, 5.63, 6.93], [-8.01, 7.15, 7.4], [-8.01, 2.68, 6.76], [-10.01, 8.93, 7.46], [-0.0, 7.33, 9.86], [-10.01, 0.1, 10.1], [-10.01, 4.5, 10.05], [-8.0, 1.79, 10.35], [-10.01, 0.14, 12.73], [-8.01, 1.86, 13.05], [-8.01, 6.36, 13.05], [-10.01, 3.58, 13.36], [-12.01, 1.92, 15.71], [-10.01, 3.64, 16.02], [-10.01, 8.14, 16.02], [-8.01, 5.37, 16.34], [-10.01, 3.71, 18.68], [-8.01, 5.43, 19.0], [-8.01, 0.93, 19.0], [-10.01, 7.15, 19.31], [-0.01, 5.5, 21.67], [-9.98, 7.21, 21.97], [-9.98, 2.75, 22.05], [-8.01, 8.9, 22.3], [-10.15, 7.29, 24.62], [-0.02, 0.16, 24.56], [-0.07, 4.65, 25.07], [-10.24, 1.74, 25.23], [-5.01, 5.06, 38.91], [-8.02, 5.05, 39.31], [-8.02, 2.81, 37.26], [-5.02, 2.81, 36.83], [-5.03, 5.05, 34.68], [-8.03, 5.05, 34.78], [-8.03, 2.87, 32.73], [-5.04, 2.84, 32.59], [-5.1, 5.36, 30.12], [-8.03, 4.94, 30.56], [-8.03, 2.4, 28.5], [-5.14, 2.89, 28.38], [-11.02, 5.06, 38.91], [-2.01, 5.05, 39.31], [-2.02, 2.81, 37.26], [-11.02, 2.81, 36.83], [-11.03, 5.05, 34.68], [-2.02, 5.05, 34.78], [-2.02, 2.83, 32.69], [-11.02, 2.84, 32.59], [-10.96, 5.36, 30.1], [-2.02, 5.26, 30.25], [-2.03, 2.89, 28.37], [-10.92, 2.88, 28.38], [-5.01, 0.56, 38.91], [-8.02, 0.56, 39.31], [-8.02, 7.3, 37.26], [-5.02, 7.3, 36.83], [-5.03, 0.55, 34.68], [-8.03, 0.56, 34.78], [-8.03, 7.21, 32.7], [-5.02, 7.32, 32.57], [-5.05, 0.63, 30.29], [-8.03, 0.64, 30.84], [-8.02, 8.81, 27.07], [-5.47, 7.6, 28.14], [-11.02, 0.56, 38.91], [-2.01, 0.56, 39.31], [-2.02, 7.3, 37.26], [-11.02, 7.3, 36.83], [-11.03, 0.55, 34.68], [-2.02, 0.56, 34.78], [-2.02, 7.3, 32.73], [-11.03, 7.32, 32.57], [-11.0, 0.63, 30.29], [-2.02, 0.55, 30.43], [-2.03, 7.58, 28.03], [-10.58, 7.6, 28.13]], "largest_force_eV_per_A": 0.015}, "notes_on_the_results": {"warnings": ["The joined cell has rearranged, moving an atom of In in InTe by 1.9 Å, and another search could end elsewhere."]}, "run_times": ["structure search with the learned potential PET-MAD and D3 (132 atoms): 113 s on 16 vCPUs (Intel Xeon).", "r²SCAN+rVV10 potentials and edges of a bulk crystal in our DFT code (4 atoms): 5 s on 16 vCPUs (AMD EPYC).", "HSE06 band edges of a bulk crystal in our DFT code (4 atoms): 7 s on 16 vCPUs (AMD EPYC).", "r²SCAN+rVV10 relaxation of a slab in our DFT code, 3 runs (48 to 132 atoms): 56 to 568 s each on 16 vCPUs (AMD EPYC).", "r²SCAN+rVV10 single point of a slab in our DFT code (132 atoms): 624 s on 60 vCPUs (Intel Xeon).", "r²SCAN+rVV10 single point of a slab in our DFT code, 2 runs (48 to 84 atoms): 79 to 166 s each on 16 vCPUs (AMD EPYC, Intel Xeon)."]}